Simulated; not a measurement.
{"formula": "LiBr·2H2O", "space_group": "P2_1/c", "property": "orbital make-up of the electronic states", "method": {"name": "r²SCAN+rVV10, with Löwdin's projections of the states", "program": "our DFT code", "known_error": "In our tests on 61 crystals, our DFT code and VASP agreed within 0.05 eV on a centre and 1 point on a share nine times in ten, but another choice of orbitals often changes a share by 10 to 60% of itself, and typically moves a centre by 0.1 eV, or by 0.3 for an early metal's d and 0.7 for a metal's p."}, "notes": ["Our DFT code projects the states on free atoms' orbitals, made orthogonal by Löwdin's method, and our own script averages over energy, so counts and shares are approximate.", "A shell's centre is the mean energy of the middle 80% of its filled states, over all its element's atoms, and its marks are the means around their 10% and 90% points. Its count includes its share of the bonds, so a formally empty shell has one too.", "What a shell has below the lowest energy that is counted, as in the 2s bands of N, O and F, is left out, so its count can be short.", "Energies are from the valence-band top, and states are counted down to −12 eV. A shell may have gaps between its marks, so its centre is a mean and needn't be a level. Weight in a distant band can pull a mark far out, and the centre too.", "The shares of the highest filled and the lowest empty state are means over any states that are degenerate with them. Those within 0.3 eV can differ, since a flatter band nearby can outweigh that state.", "These states are calculated without spin–orbit coupling, which would split Br 4p.", "The remaining notes are on the crystal's structure and ground state.", "The gap in r²SCAN+rVV10 is typically 20 to 30% too narrow, by our tests."], "caution": "Some of these results are doubtful; see the notes after them.", "structure": {"cell": {"a": 6.265, "b": 9.386, "c": 6.212, "beta": 110.89}, "sites": [["Li", "4e", 0.0018, 0.1604, 0.0399], ["O", "4e", 0.1816, 0.2034, 0.8116], ["O", "4e", 0.1937, 0.5135, 0.6919], ["H", "4e", 0.2112, 0.1072, 0.7663], ["H", "4e", 0.2168, 0.5426, 0.8502], ["H", "4e", 0.3337, 0.2421, 0.8878], ["H", "4e", 0.3482, 0.0043, 0.1949], ["Br", "4e", 0.3017, 0.621, 0.2134]], "relaxed_in": "r²SCAN+rVV10", "starting_structure": "a guess, made by putting other elements into another crystal's structure, and relaxing or resizing it with learned potentials"}, "values": {"filled_shells": {"O 2p": {"electrons_per_atom": 5.0, "centre_eV": -4.34, "lower_mark_eV": -7.6, "upper_mark_eV": -1.8}, "H 1s": {"electrons_per_atom": 0.4, "centre_eV": -6.95, "lower_mark_eV": -7.8, "upper_mark_eV": -3.4}, "Br 4p": {"electrons_per_atom": 5.6, "centre_eV": -0.61, "lower_mark_eV": -1.6, "upper_mark_eV": -0.2}}, "shares_within_0.3_eV_of_the_valence_band_top_percent": {"Br 4p": 92, "O 2p": 6, "H 1s": 1, "the rest": 1}, "shares_within_0.3_eV_of_the_conduction_band_bottom_percent": {"H 1s": 30, "O 2p": 3, "Br 4p": 2, "the rest": 65}, "shares_of_the_highest_filled_state_percent": {"Br 4p": 94, "O 2p": 5, "H 1s": 1}, "shares_of_the_lowest_empty_state_percent": {"H 1s": 29, "O 2p": 2, "the rest": 68}}, "ground_state": {"method": "r²SCAN+rVV10", "program": "our DFT code", "energy_above_hull_meV_per_atom": 0, "magnetic_order": "none"}, "notes_on_the_results": {"notes": ["The rest of the states lies in shells that aren't named, such as most elements' outer s, or in no orbital, as between the atoms. At the conduction-band bottom it is so large that the named shells are a poor description. Most metals' empty p shells aren't projected on, so their neighbours' counts and shares take in part of that weight."]}, "run_times": {"this_property": ["Our DFT code, r²SCAN+rVV10 single point with density of states (32 atoms, 75 k-points, 600-point k-mesh for the density of states): 50 s on 16 vCPUs (Intel Xeon)."]}}